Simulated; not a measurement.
{"series": "Selective deposition: each precursor on a layer of SiMe₂(C₂H₄CF₃)(NMe₂) [(dimethylamino)dimethyl(3,3,3-trifluoropropyl)silane] on bare Mo(110)", "what_changes": "the precursor", "about": "These values are gathered from the members' own records, and the series may have further members that aren't given here. A pair of members is compared in the methods that have both. The methods disagree on it if two put it in opposite orders, each by more than any stated margin, and it's otherwise too close to tell if one is within that margin. Signs are counted likewise. A percentage is null where the mean size is within the margin. Agreement between methods doesn't show that they're right.", "quantities": [{"quantity": "the whole precursor's adsorption energy on the full layer, in eV", "methods_and_checks": ["Plane-wave PAW DFT on slabs in the DFT code. Learned potentials proposed the structures, r²SCAN+rVV10 converged them, and any other method is a single point on those. Energies have no zero-point terms. Each member has the fastest of its searched reactions, by transition-state theory at 250 °C and 10 Pa, so the sort can change along the series. A product can fall back until its by-product leaves, or until a further step uses it up, which is assumed to take a second. An H atom that splits off an arriving molecule on a metal is assumed not to return. The layer is one packing in a small periodic cell, on an ideal slab, and a missing molecule repeats in every cell. A real layer has a range of gaps, and boundaries and dirt, and can spread aside to make room. A co-reactant can also change it, as by hydrolysing a silane's remaining ligands. So these numbers don't say whether a real film grows. No barrier in a layer has been checked against a measurement. Forty cases on layers were searched again, from another seed and with twice the effort. In r²SCAN+rVV10, 76 bound states moved by 0.06 eV on average (5% of the binding), and three were lower by 0.2 to 0.9 eV. 126 reactions' tops moved by 0.15 eV (13% of their mean distance from the gas's level): 12 were lower by 0.2 to 1.3 eV, and 14 higher by 0.2 to 1.0. So the fastest rate at 250 °C moved over a hundredfold on 17 of 75 faces. Both searches share their potentials and their rules for sites, and can miss the same path. These are calculated steps on ideal slabs, and no forecast of whether or where a film grows, even where the methods agree. A rule that we built on such steps called 22 of 50 published cases of selective deposition rightly (44%), where always saying “no selectivity” gets 25."], "members": [{"member": "MoCl₅ [molybdenum pentachloride]", "note": "It's held by a transfer of charge, with no bond, and so this depends on its coverage.", "r²SCAN+rVV10": -2.24, "rev-vdW-DF2": -1.67, "optB88-vdW": -2.0}, {"member": "MoO₂Cl₂ [dichlorodioxomolybdenum]", "note": "It's held by a transfer of charge, with no bond, and so this depends on its coverage.", "r²SCAN+rVV10": -0.85, "rev-vdW-DF2": -0.71, "optB88-vdW": -0.93}], "agreement": {"margin": 0.1, "all methods": {"on_each_member's_sign": {"agree": 2, "disagree": 0}, "on_each_pair's_order": {"agree": 1, "disagree": 0}}, "rev-vdW-DF2 against r²SCAN+rVV10": {"on_each_member's_sign": {"agree": 2, "disagree": 0}, "on_each_pair's_order": {"agree": 1, "disagree": 0}, "mean_difference": 0.355, "mean_absolute_difference_as_percent_of_the_mean_size": 23.0, "mean_absolute_difference_in_changes_between_members_as_percent_of_their_mean_size": 30.9}, "optB88-vdW against r²SCAN+rVV10": {"on_each_member's_sign": {"agree": 2, "disagree": 0}, "on_each_pair's_order": {"agree": 1, "disagree": 0}, "mean_difference": 0.08, "mean_absolute_difference_as_percent_of_the_mean_size": 10.4, "mean_absolute_difference_in_changes_between_members_as_percent_of_their_mean_size": 23.0}}}, {"quantity": "the whole precursor's adsorption energy on the layer with one molecule missing, in eV", "methods_and_checks": ["Plane-wave PAW DFT on slabs in the DFT code. Learned potentials proposed the structures, r²SCAN+rVV10 converged them, and any other method is a single point on those. Energies have no zero-point terms. Each member has the fastest of its searched reactions, by transition-state theory at 250 °C and 10 Pa, so the sort can change along the series. A product can fall back until its by-product leaves, or until a further step uses it up, which is assumed to take a second. An H atom that splits off an arriving molecule on a metal is assumed not to return. The layer is one packing in a small periodic cell, on an ideal slab, and a missing molecule repeats in every cell. A real layer has a range of gaps, and boundaries and dirt, and can spread aside to make room. A co-reactant can also change it, as by hydrolysing a silane's remaining ligands. So these numbers don't say whether a real film grows. No barrier in a layer has been checked against a measurement. Forty cases on layers were searched again, from another seed and with twice the effort. In r²SCAN+rVV10, 76 bound states moved by 0.06 eV on average (5% of the binding), and three were lower by 0.2 to 0.9 eV. 126 reactions' tops moved by 0.15 eV (13% of their mean distance from the gas's level): 12 were lower by 0.2 to 1.3 eV, and 14 higher by 0.2 to 1.0. So the fastest rate at 250 °C moved over a hundredfold on 17 of 75 faces. Both searches share their potentials and their rules for sites, and can miss the same path. These are calculated steps on ideal slabs, and no forecast of whether or where a film grows, even where the methods agree. A rule that we built on such steps called 22 of 50 published cases of selective deposition rightly (44%), where always saying “no selectivity” gets 25."], "members": [{"member": "MoCl₅ [molybdenum pentachloride]", "r²SCAN+rVV10": -6.88, "rev-vdW-DF2": -6.33, "optB88-vdW": -6.33}, {"member": "MoO₂Cl₂ [dichlorodioxomolybdenum]", "r²SCAN+rVV10": -5.57, "rev-vdW-DF2": -5.02, "optB88-vdW": -5.06}], "agreement": {"margin": 0.1, "all methods": {"on_each_member's_sign": {"agree": 2, "disagree": 0}, "on_each_pair's_order": {"agree": 1, "disagree": 0}}, "rev-vdW-DF2 against r²SCAN+rVV10": {"on_each_member's_sign": {"agree": 2, "disagree": 0}, "on_each_pair's_order": {"agree": 1, "disagree": 0}, "mean_difference": 0.55, "mean_absolute_difference_as_percent_of_the_mean_size": 8.8, "mean_absolute_difference_in_changes_between_members_as_percent_of_their_mean_size": 0.0}, "optB88-vdW against r²SCAN+rVV10": {"on_each_member's_sign": {"agree": 2, "disagree": 0}, "on_each_pair's_order": {"agree": 1, "disagree": 0}, "mean_difference": 0.53, "mean_absolute_difference_as_percent_of_the_mean_size": 8.5, "mean_absolute_difference_in_changes_between_members_as_percent_of_their_mean_size": 3.1}}}]}